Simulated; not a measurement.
{"formula": "Nb3PdCu", "space_group": "I4mm", "property": "Bader charges", "method": {"name": "r²SCAN, with Bader's analysis of the density", "program": "our DFT code", "known_error": "In our tests on over 100 crystals, our DFT code's and VASP's mean charges of an element differed by 0.01 e in the median, and by about 0.3 e at most, in perchlorates, where our DFT code's match a calculation with all the electrons."}, "notes": ["Sites are numbered by element in the order of the structure's list, and are given only where an element's atoms differ by 0.05 e or more.", "A Bader charge is not an oxidation state: in a salt it's usually smaller, and in an alloy it also counts how the atoms share the space.", "Our own script averages the atoms' charges, and gives any maximum of the density on a bond between two like atoms of a non-metal or metalloid to those atoms.", "Electrons between the atoms, as in an electride, count as an atom's unless the density has a maximum there."], "values": {"mean_charges_e": {"Nb": 0.42, "Pd": -0.86, "Cu": -0.39}, "charges_of_unlike_sites_e": {"Nb1": 0.54, "Nb2": 0.65, "Nb3": 0.07}, "mean_basin_volumes_Å3": {"Nb": 16.3, "Pd": 18.3, "Cu": 13.9}}, "structure": {"cell": {"a": 3.297, "c": 14.901}, "sites": [["Nb", "2a", 0, 0, 0], ["Nb", "2a", 0, 0, 0.2129], ["Nb", "2a", 0, 0, 0.6044], ["Pd", "2a", 0, 0, 0.8144], ["Cu", "2a", 0, 0, 0.4047]], "relaxed_in": "r²SCAN", "starting_structure": "a guess, made by putting other elements into a known structure and scaling its cell"}, "ground_state": {"method": "r²SCAN", "program": "our DFT code", "energy_above_hull_meV_per_atom": 17, "magnetic_order": "none"}, "run_times": {"this_property": ["Our DFT code, r²SCAN single point with Bader charges (5 atoms, 1,125 k-points): 27 s on 4 vCPUs (AMD EPYC)."]}}